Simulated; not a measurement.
{"series": "Selective deposition: each precursor on a layer of SiMe₂(nOct)(NMe₂) [(dimethylamino)dimethyl(octyl)silane] on amorphous SiO₂ with 4.1 OH per nm²", "what_changes": "the precursor", "about": "These values are gathered from the members' own records, and the series may have further members that aren't given here. A pair of members is compared in the methods that have both. The methods disagree on it if two put it in opposite orders, each by more than any stated margin, and it's otherwise too close to tell if one is within that margin. Signs are counted likewise. A percentage is null where the mean size is within the margin. Agreement between methods doesn't show that they're right.", "quantities": [{"quantity": "the whole precursor's adsorption energy on the full layer, in eV", "methods_and_checks": ["Plane-wave PAW DFT on slabs in the DFT code. Learned potentials proposed the structures, r²SCAN+rVV10 converged them, and any other method is a single point on those. Energies have no zero-point terms. Each member has the fastest of its searched reactions, by transition-state theory at 250 °C and 10 Pa, so the sort can change along the series. A product can fall back until its by-product leaves, or until a further step uses it up, which is assumed to take a second. An H atom that splits off an arriving molecule on a metal is assumed not to return. The layer is one packing in a small periodic cell, on an ideal slab, and a missing molecule repeats in every cell. A real layer has a range of gaps, and boundaries and dirt, and can spread aside to make room. A co-reactant can also change it, as by hydrolysing a silane's remaining ligands. So these numbers don't say whether a real film grows. No barrier in a layer has been checked against a measurement. Forty cases on layers were searched again, from another seed and with twice the effort. In r²SCAN+rVV10, 76 bound states moved by 0.06 eV on average (5% of the binding), and three were lower by 0.2 to 0.9 eV. 126 reactions' tops moved by 0.15 eV (13% of their mean distance from the gas's level): 12 were lower by 0.2 to 1.3 eV, and 14 higher by 0.2 to 1.0. So the fastest rate at 250 °C moved over a hundredfold on 17 of 75 faces. Both searches share their potentials and their rules for sites, and can miss the same path. These are calculated steps on ideal slabs, and no forecast of whether or where a film grows, even where the methods agree. A rule that we built on such steps called 22 of 50 published cases of selective deposition rightly (44%), where always saying “no selectivity” gets 25."], "members": [{"member": "Hf(NMe₂)₄ [tetrakis(dimethylamido)hafnium]", "r²SCAN+rVV10": -1.02, "rev-vdW-DF2": -0.88, "optB88-vdW": -1.32, "HSE06-D3(BJ)": -1.0, "ωB97M-V": -1.16}, {"member": "HfCl₄ [hafnium tetrachloride]", "r²SCAN+rVV10": -0.66, "rev-vdW-DF2": -0.57, "optB88-vdW": -0.82, "HSE06-D3(BJ)": -0.78, "ωB97M-V": -0.74}, {"member": "HfCp(NMe₂)₃ [(cyclopentadienyl)tris(dimethylamido)hafnium]", "r²SCAN+rVV10": -1.07, "rev-vdW-DF2": -0.99, "optB88-vdW": -1.44, "HSE06-D3(BJ)": -1.08, "ωB97M-V": -1.24}, {"member": "Mo(CO)₆ [hexacarbonylmolybdenum]", "r²SCAN+rVV10": -0.76, "rev-vdW-DF2": -0.66, "optB88-vdW": -0.98, "HSE06-D3(BJ)": -0.79, "ωB97M-V": -0.84}, {"member": "MoCl₅ [molybdenum pentachloride]", "r²SCAN+rVV10": -0.83, "rev-vdW-DF2": -0.8, "optB88-vdW": -1.14, "HSE06-D3(BJ)": -0.98}, {"member": "MoO₂Cl₂ [dichlorodioxomolybdenum]", "r²SCAN+rVV10": -0.67, "rev-vdW-DF2": -0.58, "optB88-vdW": -0.84, "HSE06-D3(BJ)": -0.8, "ωB97M-V": -0.73}, {"member": "RuO₄ [ruthenium tetroxide]", "r²SCAN+rVV10": -0.66, "rev-vdW-DF2": -0.48, "optB88-vdW": -0.68, "HSE06-D3(BJ)": -0.63}]}, {"quantity": "the energy of the fastest reaction's top on the full layer, from the reactants, in eV", "methods_and_checks": ["Plane-wave PAW DFT on slabs in the DFT code. Learned potentials proposed the structures, r²SCAN+rVV10 converged them, and any other method is a single point on those. Energies have no zero-point terms. Each member has the fastest of its searched reactions, by transition-state theory at 250 °C and 10 Pa, so the sort can change along the series. A product can fall back until its by-product leaves, or until a further step uses it up, which is assumed to take a second. An H atom that splits off an arriving molecule on a metal is assumed not to return. The layer is one packing in a small periodic cell, on an ideal slab, and a missing molecule repeats in every cell. A real layer has a range of gaps, and boundaries and dirt, and can spread aside to make room. A co-reactant can also change it, as by hydrolysing a silane's remaining ligands. So these numbers don't say whether a real film grows. No barrier in a layer has been checked against a measurement. Forty cases on layers were searched again, from another seed and with twice the effort. In r²SCAN+rVV10, 76 bound states moved by 0.06 eV on average (5% of the binding), and three were lower by 0.2 to 0.9 eV. 126 reactions' tops moved by 0.15 eV (13% of their mean distance from the gas's level): 12 were lower by 0.2 to 1.3 eV, and 14 higher by 0.2 to 1.0. So the fastest rate at 250 °C moved over a hundredfold on 17 of 75 faces. Both searches share their potentials and their rules for sites, and can miss the same path. These are calculated steps on ideal slabs, and no forecast of whether or where a film grows, even where the methods agree. A rule that we built on such steps called 22 of 50 published cases of selective deposition rightly (44%), where always saying “no selectivity” gets 25."], "members": [{"member": "Hf(NMe₂)₄ [tetrakis(dimethylamido)hafnium]", "note": "O–H* + Hf(NMe₂)₄ → O–Hf(NMe₂)₃* + HNMe₂.", "r²SCAN+rVV10": 1.69, "rev-vdW-DF2": 2.06, "optB88-vdW": 1.44, "HSE06-D3(BJ)": 1.99, "ωB97M-V": 1.24}, {"member": "HfCl₄ [hafnium tetrachloride]", "note": "O–H* + HfCl₄ → O–HfCl₃* + HCl.", "r²SCAN+rVV10": 1.5, "rev-vdW-DF2": 1.93, "optB88-vdW": 1.63, "HSE06-D3(BJ)": 1.6, "ωB97M-V": 1.17}, {"member": "HfCp(NMe₂)₃ [(cyclopentadienyl)tris(dimethylamido)hafnium]", "note": "O–[C₁₀H₂₃Si]* + HfCp(NMe₂)₃ → O–Hf(C₅H₅)(NMe₂)₂* + [C₁₀H₂₃Si]NMe₂, where the inhibitor's group is in square brackets.", "r²SCAN+rVV10": 2.45, "rev-vdW-DF2": 2.84, "optB88-vdW": 2.34, "HSE06-D3(BJ)": 2.78, "ωB97M-V": 1.88}, {"member": "Mo(CO)₆ [hexacarbonylmolybdenum]", "note": "Mo(CO)₆ → Mo(CO)₅* + CO.", "r²SCAN+rVV10": 2.09, "rev-vdW-DF2": 2.57, "optB88-vdW": 1.95, "HSE06-D3(BJ)": 2.24, "ωB97M-V": 1.77}, {"member": "MoCl₅ [molybdenum pentachloride]", "note": "O–[C₁₀H₂₃Si]* + MoCl₅ → O–MoCl₄* + [C₁₀H₂₃Si]Cl, where the inhibitor's group is in square brackets.", "r²SCAN+rVV10": 1.58, "rev-vdW-DF2": 1.76, "optB88-vdW": 1.6, "HSE06-D3(BJ)": 1.68}, {"member": "MoO₂Cl₂ [dichlorodioxomolybdenum]", "note": "O–H* + MoO₂Cl₂ → O–MoO₂Cl* + HCl.", "r²SCAN+rVV10": 1.37, "rev-vdW-DF2": 1.74, "optB88-vdW": 1.54, "HSE06-D3(BJ)": 1.42, "ωB97M-V": 1.34}, {"member": "RuO₄ [ruthenium tetroxide]", "note": "[C₁₀H₂₂Si]H* + RuO₄ → [C₁₀H₂₂Si]ORuO₂(OH)*, where the inhibitor's group is in square brackets.", "r²SCAN+rVV10": 0.45, "rev-vdW-DF2": 0.54, "optB88-vdW": 0.41, "HSE06-D3(BJ)": 0.45}]}, {"quantity": "the whole precursor's adsorption energy on the layer with one molecule missing, in eV", "methods_and_checks": ["Plane-wave PAW DFT on slabs in the DFT code. Learned potentials proposed the structures, r²SCAN+rVV10 converged them, and any other method is a single point on those. Energies have no zero-point terms. Each member has the fastest of its searched reactions, by transition-state theory at 250 °C and 10 Pa, so the sort can change along the series. A product can fall back until its by-product leaves, or until a further step uses it up, which is assumed to take a second. An H atom that splits off an arriving molecule on a metal is assumed not to return. The layer is one packing in a small periodic cell, on an ideal slab, and a missing molecule repeats in every cell. A real layer has a range of gaps, and boundaries and dirt, and can spread aside to make room. A co-reactant can also change it, as by hydrolysing a silane's remaining ligands. So these numbers don't say whether a real film grows. No barrier in a layer has been checked against a measurement. Forty cases on layers were searched again, from another seed and with twice the effort. In r²SCAN+rVV10, 76 bound states moved by 0.06 eV on average (5% of the binding), and three were lower by 0.2 to 0.9 eV. 126 reactions' tops moved by 0.15 eV (13% of their mean distance from the gas's level): 12 were lower by 0.2 to 1.3 eV, and 14 higher by 0.2 to 1.0. So the fastest rate at 250 °C moved over a hundredfold on 17 of 75 faces. Both searches share their potentials and their rules for sites, and can miss the same path. These are calculated steps on ideal slabs, and no forecast of whether or where a film grows, even where the methods agree. A rule that we built on such steps called 22 of 50 published cases of selective deposition rightly (44%), where always saying “no selectivity” gets 25."], "members": [{"member": "Hf(NMe₂)₄ [tetrakis(dimethylamido)hafnium]", "note": "The full layer's own pose binds less well without the missing molecule.", "r²SCAN+rVV10": -0.87, "rev-vdW-DF2": -0.76, "optB88-vdW": -1.16, "HSE06-D3(BJ)": -0.85, "ωB97M-V": -0.99}, {"member": "HfCl₄ [hafnium tetrachloride]", "r²SCAN+rVV10": -0.96, "rev-vdW-DF2": -0.73, "optB88-vdW": -0.95, "HSE06-D3(BJ)": -1.08, "ωB97M-V": -1.07}, {"member": "HfCp(NMe₂)₃ [(cyclopentadienyl)tris(dimethylamido)hafnium]", "note": "The full layer's own pose binds less well without the missing molecule.", "r²SCAN+rVV10": -0.84, "rev-vdW-DF2": -0.77, "optB88-vdW": -1.22, "HSE06-D3(BJ)": -0.89, "ωB97M-V": -0.99}, {"member": "Mo(CO)₆ [hexacarbonylmolybdenum]", "note": "The full layer's own pose binds less well without the missing molecule.", "r²SCAN+rVV10": -0.52, "rev-vdW-DF2": -0.47, "optB88-vdW": -0.75, "HSE06-D3(BJ)": -0.55, "ωB97M-V": -0.58}, {"member": "MoCl₅ [molybdenum pentachloride]", "note": "The full layer's own pose binds less well without the missing molecule.", "r²SCAN+rVV10": -0.67, "rev-vdW-DF2": -0.61, "optB88-vdW": -0.89, "HSE06-D3(BJ)": -0.75}, {"member": "MoO₂Cl₂ [dichlorodioxomolybdenum]", "r²SCAN+rVV10": -0.62, "rev-vdW-DF2": -0.49, "optB88-vdW": -0.73, "HSE06-D3(BJ)": -0.77, "ωB97M-V": -0.68}, {"member": "RuO₄ [ruthenium tetroxide]", "note": "The full layer's own pose binds less well without the missing molecule.", "r²SCAN+rVV10": -0.45, "rev-vdW-DF2": -0.38, "optB88-vdW": -0.57, "HSE06-D3(BJ)": -0.49}]}, {"quantity": "the energy of the fastest reaction's top on the layer with one molecule missing, from the reactants, in eV", "methods_and_checks": ["Plane-wave PAW DFT on slabs in the DFT code. Learned potentials proposed the structures, r²SCAN+rVV10 converged them, and any other method is a single point on those. Energies have no zero-point terms. Each member has the fastest of its searched reactions, by transition-state theory at 250 °C and 10 Pa, so the sort can change along the series. A product can fall back until its by-product leaves, or until a further step uses it up, which is assumed to take a second. An H atom that splits off an arriving molecule on a metal is assumed not to return. The layer is one packing in a small periodic cell, on an ideal slab, and a missing molecule repeats in every cell. A real layer has a range of gaps, and boundaries and dirt, and can spread aside to make room. A co-reactant can also change it, as by hydrolysing a silane's remaining ligands. So these numbers don't say whether a real film grows. No barrier in a layer has been checked against a measurement. Forty cases on layers were searched again, from another seed and with twice the effort. In r²SCAN+rVV10, 76 bound states moved by 0.06 eV on average (5% of the binding), and three were lower by 0.2 to 0.9 eV. 126 reactions' tops moved by 0.15 eV (13% of their mean distance from the gas's level): 12 were lower by 0.2 to 1.3 eV, and 14 higher by 0.2 to 1.0. So the fastest rate at 250 °C moved over a hundredfold on 17 of 75 faces. Both searches share their potentials and their rules for sites, and can miss the same path. These are calculated steps on ideal slabs, and no forecast of whether or where a film grows, even where the methods agree. A rule that we built on such steps called 22 of 50 published cases of selective deposition rightly (44%), where always saying “no selectivity” gets 25."], "members": [{"member": "Hf(NMe₂)₄ [tetrakis(dimethylamido)hafnium]", "note": "O–H* + Hf(NMe₂)₄ → O–Hf(NMe₂)₃* + HNMe₂.", "r²SCAN+rVV10": -0.22, "rev-vdW-DF2": 0.02, "optB88-vdW": -0.49, "HSE06-D3(BJ)": -0.09, "ωB97M-V": -0.38}, {"member": "HfCl₄ [hafnium tetrachloride]", "note": "O–H* + HfCl₄ → O–HfCl₃* + HCl.", "r²SCAN+rVV10": -0.13, "rev-vdW-DF2": 0.09, "optB88-vdW": -0.16, "HSE06-D3(BJ)": -0.15, "ωB97M-V": -0.21}, {"member": "HfCp(NMe₂)₃ [(cyclopentadienyl)tris(dimethylamido)hafnium]", "note": "O–H* + HfCp(NMe₂)₃ → O–Hf(C₅H₅)(NMe₂)₂* + HNMe₂.", "r²SCAN+rVV10": 0.07, "rev-vdW-DF2": 0.38, "optB88-vdW": -0.08, "HSE06-D3(BJ)": 0.26, "ωB97M-V": -0.13}, {"member": "Mo(CO)₆ [hexacarbonylmolybdenum]", "note": "Mo(CO)₆ → Mo(CO)₅* + CO.", "r²SCAN+rVV10": 0.98, "rev-vdW-DF2": 1.13, "optB88-vdW": 0.79, "HSE06-D3(BJ)": 0.96, "ωB97M-V": 0.91}, {"member": "MoCl₅ [molybdenum pentachloride]", "note": "O–H* + MoCl₅ → O–MoCl₄* + HCl.", "r²SCAN+rVV10": -0.07, "rev-vdW-DF2": 0.13, "optB88-vdW": -0.12, "HSE06-D3(BJ)": -0.11}, {"member": "MoO₂Cl₂ [dichlorodioxomolybdenum]", "note": "O–H* + MoO₂Cl₂ → O–MoO₂Cl* + HCl.", "r²SCAN+rVV10": 0.29, "rev-vdW-DF2": 0.42, "optB88-vdW": 0.24, "HSE06-D3(BJ)": 0.22, "ωB97M-V": 0.37}, {"member": "RuO₄ [ruthenium tetroxide]", "note": "[C₁₀H₂₂Si]H* + RuO₄ → [C₁₀H₂₂Si]ORuO₂(OH)*, where the inhibitor's group is in square brackets.", "r²SCAN+rVV10": 0.54, "rev-vdW-DF2": 0.61, "optB88-vdW": 0.49, "HSE06-D3(BJ)": 0.48}]}]}